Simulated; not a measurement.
{"material": "amorphous Si₈₀Mg₂₀ oxynitride with 39% N", "family": "silicate, aluminate and oxynitride glasses", "design": {"Al": 0, "Mg": 20, "Sr": 0, "La": 0, "Y": 0, "Sc": 0, "Ta": 0, "Ti": 0, "nitrogen": 39}, "nominal_atomic_percent": {"Si": 31.92, "Mg": 7.98, "O": 36.66, "N": 23.44}, "method": "One small cell of this glass, which a learned potential quenched from the melt. r²SCAN in the DFT code relaxed the atoms without spin, in a cell whose volume the potential had set, and HSE06 was run on the result. A gap lies between a cell's highest filled and lowest empty levels at Γ, so tail and defect states count. The formation energy is from the elements' crystals and O₂ and N₂ molecules, with no correction. The quench is many orders of magnitude faster than any real melt's, and the glass has no hydrogen or pores, so a deposited film may be denser or lighter. This composition may crystallise, unmix or lose nitrogen when it is really melted.", "check_against_measurements": "None of these values has been checked against measurements.", "atoms_in_the_cell": {"Mg": 7, "N": 18, "O": 28, "Si": 24}, "shows_crystalline_order": false, "formation_energy_ev_per_atom": -2.118, "r2scan_gap_ev": 3.819, "hse06_gap_ev": 4.732, "relaxation": {"converged": true, "steps": 6, "energy_change_ev": -0.12, "largest_force_left_ev_per_angstrom": 0.054}, "structure_from_the_learned_potential": {"cubic_cell_side_angstrom": 9.82, "positions_angstrom": {"Mg": [[1.782, 5.663, 2.975], [8.685, 5.291, 3.794], [4.995, 7.078, 8.76], [7.553, 8.467, 0.233], [2.117, 5.364, 6.066], [1.782, 5.247, 9.338], [2.639, 2.349, 8.615]], "N": [[6.064, 4.424, 1.07], [4.29, 9.341, 1.961], [6.061, 1.974, 2.487], [6.273, 8.599, 6.645], [0.44, 2.377, 5.218], [6.688, 6.042, 5.381], [2.522, 7.651, 3.408], [7.141, 9.527, 2.031], [0.013, 8.46, 2.578], [1.413, 3.302, 0.398], [4.905, 9.599, 4.291], [0.074, 3.901, 2.765], [8.595, 1.057, 3.518], [8.648, 2.065, 0.812], [5.381, 4.379, 3.981], [5.484, 1.117, 6.982], [7.907, 3.503, 4.932], [3.851, 3.565, 1.62]], "O": [[8.096, 0.943, 6.131], [1.843, 3.729, 7.305], [7.746, 0.301, 8.638], [1.061, 9.186, 5.117], [4.292, 8.818, 9.153], [3.033, 1.252, 0.412], [1.287, 6.318, 1.159], [8.733, 4.681, 0.322], [3.899, 6.148, 5.686], [9.568, 2.258, 7.988], [0.949, 8.832, 7.649], [3.407, 9.066, 6.43], [8.001, 8.298, 4.555], [4.513, 3.08, 8.807], [6.789, 6.698, 9.655], [1.945, 1.238, 7.058], [1.057, 6.245, 7.803], [5.051, 7.061, 3.367], [2.155, 4.279, 4.355], [5.653, 3.862, 6.613], [1.925, 8.815, 0.618], [2.001, 2.003, 2.895], [7.844, 6.186, 2.267], [8.56, 7.421, 7.054], [0.438, 6.509, 4.482], [3.868, 5.531, 9.341], [9.461, 7.851, 9.604], [7.042, 2.73, 8.48]], "Si": [[7.698, 1.464, 2.119], [8.405, 9.161, 3.236], [2.522, 2.508, 1.434], [9.676, 3.551, 1.119], [4.898, 9.556, 6.01], [3.418, 9.428, 0.512], [7.011, 0.277, 7.124], [5.648, 2.669, 7.666], [4.008, 8.33, 3.329], [4.595, 4.269, 0.216], [6.526, 4.278, 5.296], [0.74, 7.84, 1.105], [0.088, 7.504, 7.978], [1.851, 9.497, 6.51], [1.012, 7.981, 3.986], [7.405, 7.51, 5.875], [8.328, 1.882, 8.962], [1.161, 3.114, 3.827], [8.602, 1.992, 4.945], [5.563, 0.321, 2.739], [0.876, 2.524, 6.821], [5.048, 5.999, 4.596], [7.381, 5.532, 0.884], [5.386, 3.591, 2.474]]}}, "structure_relaxed_by_dft": {"cubic_cell_side_angstrom": 9.82, "positions_angstrom": {"Mg": [[1.796, 5.666, 3.002], [8.696, 5.323, 3.755], [4.976, 7.078, 8.807], [7.555, 8.427, 0.274], [2.182, 5.338, 6.072], [1.778, 5.27, 9.397], [2.626, 2.365, 8.622]], "N": [[6.076, 4.422, 1.062], [4.279, 9.357, 1.966], [6.064, 1.982, 2.492], [6.284, 8.602, 6.644], [0.425, 2.383, 5.216], [6.689, 6.044, 5.364], [2.515, 7.64, 3.434], [7.144, 9.534, 2.02], [9.818, 8.455, 2.594], [1.416, 3.322, 0.389], [4.917, 9.596, 4.292], [0.08, 3.918, 2.759], [8.551, 1.052, 3.536], [8.633, 2.08, 0.809], [5.367, 4.41, 3.962], [5.499, 1.113, 6.968], [7.877, 3.499, 4.904], [3.845, 3.564, 1.614]], "O": [[8.1, 0.943, 6.146], [1.852, 3.698, 7.289], [7.741, 0.291, 8.647], [1.055, 9.174, 5.138], [4.262, 8.816, 9.161], [3.024, 1.256, 0.408], [1.277, 6.321, 1.192], [8.748, 4.694, 0.31], [3.923, 6.172, 5.675], [9.591, 2.22, 7.995], [0.983, 8.812, 7.668], [3.423, 9.052, 6.412], [7.975, 8.307, 4.561], [4.529, 3.069, 8.793], [6.78, 6.685, 9.631], [1.965, 1.22, 7.046], [1.07, 6.23, 7.844], [5.048, 7.086, 3.34], [2.153, 4.276, 4.372], [5.632, 3.862, 6.593], [1.919, 8.813, 0.637], [1.988, 2.012, 2.885], [7.833, 6.2, 2.239], [8.594, 7.419, 7.043], [0.429, 6.506, 4.469], [3.868, 5.514, 9.345], [9.461, 7.837, 9.618], [7.068, 2.728, 8.427]], "Si": [[7.689, 1.453, 2.109], [8.39, 9.155, 3.24], [2.512, 2.515, 1.433], [9.674, 3.565, 1.117], [4.911, 9.568, 6.0], [3.406, 9.439, 0.526], [7.014, 0.27, 7.128], [5.652, 2.67, 7.642], [3.987, 8.343, 3.328], [4.608, 4.255, 0.217], [6.514, 4.282, 5.278], [0.738, 7.838, 1.135], [0.104, 7.493, 7.997], [1.864, 9.478, 6.51], [1.001, 7.974, 3.996], [7.408, 7.499, 5.883], [8.331, 1.875, 8.957], [1.159, 3.125, 3.824], [8.585, 2.001, 4.95], [5.551, 0.339, 2.751], [0.889, 2.498, 6.808], [5.055, 6.029, 4.563], [7.388, 5.536, 0.868], [5.378, 3.601, 2.47]]}}, "run_times": ["a learned potential's quench at 7 K/ps in LAMMPS, 4 melts to a run, 4 runs (401 atoms): 3,437 to 3,903 s each on 4 vCPUs (AMD EPYC).", "a learned potential's quench of 6 small cells in LAMMPS (78 atoms): 375 s on 4 vCPUs (AMD EPYC).", "r²SCAN relaxation, 6 runs (77 to 82 atoms): 13 to 43 s each on 16 vCPUs (AMD EPYC, Intel Xeon).", "r²SCAN single point, 6 runs (77 to 82 atoms): 5 to 11 s each on 16 vCPUs (AMD EPYC, Intel Xeon).", "HSE06 single point, 6 runs (77 to 82 atoms): 16 to 29 s each on 16 vCPUs (Intel Xeon)."]}